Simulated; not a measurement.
{"material": "Fm-3m K₂O(110) on P4₂/m PdS(101)", "family": "junctions of semiconductors and insulators", "design": {"substrate": "PdS", "film": "K2O", "fit": 1}, "method": "One abrupt interface between two stoichiometric slabs in vacuum, at 0 K, with the film strained to the substrate. Indices are on the axes of each space group's standard setting. Each crystal was relaxed beforehand in r²SCAN+rVV10 in VASP. The learned potential PET-MAD ranked its faces and endings, and with D3 chose the arrangement, and but for magnetic metals and some other magnets set the film's thinning and inner displacements and each slab's far face, which DFT holds as they are. r²SCAN+rVV10 in our DFT code (PAW, 480 eV, dipole correction) relaxed up to 6 Å on each side of the interface, and the same atoms of each slab alone, for up to three pairs of endings. The values are those of the pair with the highest work of separation less the cost of its two cuts, which is the potential's less what the bare slabs gain in DFT. Band edges are those of the unstrained bulk crystals in HSE06, plus any spin–orbit shift from r²SCAN in VASP, lined up by the atoms' potentials in each slab's middle, and followed to the interface along any field there.", "check_against_measurements": {"summary": "The valence offsets were compared with published measurements on 103 pairs, whatever face was measured, and the conduction offsets on 40, many of them derived from measured gaps. They were 0.91 and 0.93 eV off (root mean square). Half of the valence offsets were within 0.38 eV, but 19 missed by over 1 eV, and the worst by 3.9 eV. Sorted afterwards, those with a face that is said to be made neutral by a partly filled plane, or with a warning of a field, did no better than predicting no change, and those with a gap of over 6 eV were about 1.2 eV off. The work and the dipole are unchecked. About a fifth of the library was added after this comparison: most of its magnets, ordered alloys and semimetals, every crystal of over 24 atoms, and those with Pr, Nd or a noble gas.", "properties": {"valence offset": {"bar": "missed, with a mean error in a change of 0.92 eV, against a bar of 0.35 and 1.76 for predicting no change", "least_change_taken_as_resolved": "0.95 eV"}, "conduction offset": {"bar": "missed, with a mean error in a change of 0.70 eV, against a bar of 0.35 and 1.42 for predicting no change", "least_change_taken_as_resolved": "0.95 eV"}}}, "known_limit": "Our DFT code often warns that a k-mesh, which is shifted off Γ, lacks the crystal's symmetry. For 107 bulk crystals with that warning, the HSE06 gaps were within 0.1 eV of VASP's. Its effect on the slabs is untested.", "warnings": ["Nothing tests how far the two crystals would react in time, or whether this interface could be grown. Other faces, endings or oxygen contents can give very different values."], "caution": "Some of these results are doubtful; see the notes after them.", "substrate": {"formula": "PdS", "space_group": "P4_2/m", "lattice_lengths_A": [6.448, 6.448, 6.615], "face": "(101)", "cells_in_the_ending": 1, "outer_planes_before_relaxing": "PdS₂, Pd₂ at 1.0 Å, Pd₂S₂ at 2.1 Å, S₂ at 2.3 Å (the cut goes through a plane of Pd₂S₂, and leaves it partly filled, with PdS₂)", "on_the_relaxed_bare_face": "each element's outermost atom lies at a depth of 0.0 Å for S and 0.1 Å for Pd", "hse06_gap_eV": 0.88, "r2scan_rvv10_gap_without_spin_orbit_coupling_eV": 0.17, "spin_orbit_coupling_included": true, "bare_ionisation_energy_eV": 6.29, "bare_electron_affinity_eV": 5.4}, "film": {"formula": "K2O", "space_group": "Fm-3m", "lattice_lengths_A": [6.331, 6.331, 6.331], "face": "(110)", "cells_in_the_ending": 1, "outer_planes_before_relaxing": "K₂O, K₂O at 2.2 Å", "on_the_relaxed_bare_face": "each element's outermost atom lies at a depth of 0.0 Å for K and 0.3 Å for O", "note": "The lattice lengths are the unstrained crystal's, and the bare levels the strained film's.", "hse06_gap_eV": 3.22, "r2scan_rvv10_gap_without_spin_orbit_coupling_eV": 2.21, "spin_orbit_coupling_included": false, "bare_ionisation_energy_eV": 3.44, "bare_electron_affinity_eV": 0.22}, "fit": "2 cells of K₂O(110) on 1 of PdS(101), with [001] along [010], in 59.6 Å² and 134 atoms; the film is strained by +3.2% and +1.8% in the plane and −2.0% along its normal", "values": {"valence_offset_eV": -0.04, "conduction_offset_eV": 2.3, "work_of_separation_J_per_m2": 1.33, "shortest_distance_across_A": 2.0, "interface_dipole_eV": -2.89, "alignment": "between types I and II, as the two valence edges are nearly level"}, "standard_errors": {}, "definitions": {"valence_offset_eV": "The film's valence edge less the substrate's.", "conduction_offset_eV": "The film's conduction edge less the substrate's.", "work_of_separation_J_per_m2": "The energy to part the interface into two relaxed slabs, with the film still strained.", "shortest_distance_across_A": "The shortest distance between an atom of the substrate and one of the film.", "interface_dipole_eV": "How far joining raises the film's levels against the substrate's, from where a common vacuum level puts them."}, "search": ["the learned potential PET-MAD, with D3's dispersion, relaxed 32 placings of 2 pairs of endings, and has a work of separation of 1.52 J/m² for this one", "PdS ends, before relaxing and in one cell of its face, in PdS₂, Pd₂ at 1.0 Å, Pd₂S₂ at 2.1 Å, S₂ at 2.3 Å (the cut goes through a plane of Pd₂S₂, and leaves it partly filled, with PdS₂)", "K₂O ends, before relaxing and in one cell of its face, in K₂O, K₂O at 2.2 Å"], "other_endings": ["in the same DFT with PdS ending in PdS, S at 0.3 Å, Pd₂ at 1.3 Å, PdS₂ at 2.2 Å (the cut goes through a plane of Pd₂S₂, and leaves it partly filled, with PdS), which ranks 0.07 J/m² behind: valence offset −0.17 eV, conduction offset +2.16 eV, dipole −3.61 eV and work of separation 1.25 J/m², with a bare ionisation energy of 6.87 eV for PdS and O–S nearest across (its joined cell's furthest atom, of Pd, moved 1.35 Å; less sure, for a rearranged joined cell)"], "bonding": "shortest distance across 2.00 Å (O–Pd, the film's atom first); contacts within 1.17 times their covalent radii and 0.7 Å of both atoms' shortest: O–Pd 3.4 per nm² at 2.00–2.06 Å, K–S 16.8 per nm² at 2.89–3.56 Å, K–Pd 8.4 per nm² at 3.05–3.63 Å", "structure": {"cell_A": [[6.448, 0.0, 0.0], [0.0, 9.238, 0.0], [0.0, 0.0, 56.0]], "symbols": "Pd S S Pd Pd S S Pd Pd S S Pd Pd S S Pd Pd S S Pd Pd S S Pd Pd S S Pd Pd S S Pd Pd S S Pd Pd S S Pd Pd S S Pd Pd S S Pd Pd S S Pd Pd S S Pd Pd S S Pd Pd S S Pd Pd S S Pd Pd S S Pd Pd S S Pd Pd S S Pd K K O K K O K K O K K O K K O K K O K K O K K O K K O K K O K K O K K O K K O K K O K K O K K O K K O K K O", "substrate_atoms": 80, "positions_from_the_learned_potential_A": [[1.66, 7.71, 7.26], [1.9, 0.77, 7.2], [1.38, 5.47, 7.24], [0.05, 1.61, 8.28], [3.03, 4.19, 8.27], [5.17, 7.11, 8.9], [4.44, 2.47, 8.99], [3.27, 0.49, 9.1], [6.4, 5.14, 9.07], [2.02, 7.82, 9.45], [1.23, 3.23, 9.33], [3.46, 6.21, 10.28], [6.43, 8.53, 10.33], [5.22, 4.88, 11.06], [4.45, 0.27, 11.09], [4.76, 2.59, 11.32], [1.67, 2.89, 11.6], [1.99, 5.21, 11.82], [1.25, 0.6, 11.83], [0.0, 6.16, 12.61], [3.02, 8.5, 12.65], [5.2, 2.31, 13.6], [4.46, 6.93, 13.6], [3.22, 4.97, 13.76], [0.0, 0.36, 13.76], [1.98, 3.02, 13.93], [1.25, 7.64, 13.93], [3.43, 1.45, 14.88], [0.0, 3.79, 14.92], [5.2, 0.14, 15.71], [4.46, 4.76, 15.72], [4.79, 7.08, 15.93], [1.66, 7.37, 16.22], [1.98, 0.45, 16.43], [1.25, 5.08, 16.44], [0.0, 1.42, 17.23], [3.02, 3.76, 17.26], [5.2, 6.81, 18.21], [4.46, 2.19, 18.22], [3.22, 0.24, 18.38], [0.0, 4.86, 18.38], [1.98, 7.52, 18.55], [1.25, 2.91, 18.55], [3.43, 5.95, 19.5], [0.0, 8.29, 19.54], [5.2, 4.64, 20.33], [4.46, 0.02, 20.33], [4.79, 2.35, 20.55], [1.66, 2.63, 20.84], [1.98, 4.95, 21.05], [1.25, 0.34, 21.05], [0.0, 5.92, 21.84], [3.02, 8.27, 21.88], [5.2, 2.07, 22.83], [4.46, 6.69, 22.84], [3.22, 4.74, 23.0], [0.0, 0.12, 23.0], [1.98, 2.78, 23.16], [1.25, 7.41, 23.17], [3.43, 1.21, 24.12], [0.0, 3.55, 24.15], [5.19, 9.11, 24.92], [4.44, 4.5, 24.94], [4.74, 6.8, 25.16], [1.68, 7.12, 25.47], [2.01, 0.21, 25.65], [1.2, 4.84, 25.72], [0.02, 1.21, 26.38], [2.97, 3.52, 26.45], [5.1, 6.45, 27.43], [4.46, 1.97, 27.32], [3.23, 0.03, 27.62], [6.37, 4.54, 27.65], [1.96, 7.35, 27.83], [1.24, 2.62, 27.79], [3.48, 6.0, 29.06], [6.31, 8.27, 28.19], [4.99, 4.28, 29.56], [4.6, 9.01, 29.58], [4.2, 2.08, 29.59], [5.01, 4.09, 48.8], [2.01, 4.09, 48.8], [3.5, 1.78, 48.52], [1.86, 1.79, 46.52], [5.14, 1.79, 46.52], [0.27, 4.09, 46.66], [5.11, 4.1, 44.35], [1.9, 4.1, 44.35], [3.5, 1.78, 44.35], [1.88, 1.79, 42.16], [5.12, 1.79, 42.16], [0.28, 4.09, 42.16], [5.11, 4.1, 39.96], [1.9, 4.1, 39.97], [3.5, 1.78, 39.97], [1.88, 1.79, 37.77], [5.12, 1.79, 37.77], [0.28, 4.09, 37.77], [5.14, 3.9, 35.53], [1.9, 4.16, 35.61], [3.47, 1.77, 35.67], [1.91, 1.8, 33.54], [5.5, 1.12, 32.36], [0.25, 4.22, 33.42], [4.19, 4.12, 32.3], [1.42, 3.63, 30.68], [3.31, 1.94, 31.44], [5.01, 8.71, 48.8], [2.01, 8.71, 48.8], [3.5, 6.4, 48.52], [1.86, 6.4, 46.52], [5.14, 6.41, 46.52], [0.27, 8.71, 46.66], [5.11, 8.72, 44.35], [1.9, 8.72, 44.35], [3.5, 6.4, 44.35], [1.88, 6.41, 42.16], [5.12, 6.41, 42.16], [0.28, 8.71, 42.16], [5.11, 8.72, 39.96], [1.9, 8.72, 39.97], [3.5, 6.4, 39.97], [1.88, 6.41, 37.77], [5.12, 6.41, 37.77], [0.28, 8.71, 37.77], [5.21, 8.96, 35.53], [2.01, 8.62, 35.56], [3.56, 6.36, 35.54], [1.94, 6.32, 33.3], [5.32, 6.57, 33.64], [0.5, 8.53, 33.4], [0.08, 6.55, 30.66], [2.01, 8.91, 30.88], [2.6, 5.97, 30.88]], "relaxed_positions_A": [[1.66, 7.71, 7.26], [1.9, 0.77, 7.2], [1.38, 5.47, 7.24], [0.05, 1.61, 8.28], [3.03, 4.19, 8.27], [5.17, 7.11, 8.9], [4.44, 2.47, 8.99], [3.27, 0.49, 9.1], [6.4, 5.14, 9.07], [2.02, 7.82, 9.45], [1.23, 3.23, 9.33], [3.46, 6.21, 10.28], [6.43, 8.53, 10.33], [5.22, 4.88, 11.06], [4.45, 0.27, 11.09], [4.76, 2.59, 11.32], [1.67, 2.89, 11.6], [1.99, 5.21, 11.82], [1.25, 0.6, 11.83], [0.0, 6.16, 12.61], [3.02, 8.5, 12.65], [5.2, 2.31, 13.6], [4.46, 6.93, 13.6], [3.22, 4.97, 13.76], [0.0, 0.36, 13.76], [1.98, 3.02, 13.93], [1.25, 7.64, 13.93], [3.43, 1.45, 14.88], [0.0, 3.79, 14.92], [5.2, 0.14, 15.71], [4.46, 4.76, 15.72], [4.79, 7.08, 15.93], [1.66, 7.37, 16.22], [1.98, 0.45, 16.43], [1.25, 5.08, 16.44], [0.0, 1.42, 17.23], [3.02, 3.76, 17.26], [5.2, 6.81, 18.21], [4.46, 2.19, 18.22], [3.22, 0.24, 18.38], [0.0, 4.86, 18.38], [1.98, 7.52, 18.55], [1.25, 2.91, 18.55], [3.43, 5.95, 19.5], [0.0, 8.29, 19.54], [5.2, 4.64, 20.33], [4.46, 0.02, 20.33], [4.79, 2.35, 20.55], [1.66, 2.63, 20.84], [1.98, 4.95, 21.05], [1.25, 0.34, 21.05], [0.0, 5.92, 21.84], [3.02, 8.27, 21.88], [5.2, 2.07, 22.83], [4.46, 6.69, 22.84], [3.22, 4.74, 23.0], [0.0, 0.12, 23.0], [1.98, 2.78, 23.16], [1.25, 7.41, 23.17], [3.43, 1.21, 24.12], [0.0, 3.55, 24.15], [5.18, 9.11, 24.92], [4.44, 4.5, 24.95], [4.75, 6.82, 25.17], [1.69, 7.11, 25.46], [2.0, 0.21, 25.65], [1.2, 4.83, 25.74], [0.01, 1.21, 26.38], [2.97, 3.49, 26.45], [5.07, 6.44, 27.45], [4.46, 1.94, 27.34], [3.19, 0.02, 27.62], [6.36, 4.54, 27.66], [1.9, 7.33, 27.82], [1.23, 2.61, 27.79], [3.49, 6.05, 29.11], [6.26, 8.25, 28.2], [4.96, 4.27, 29.58], [4.56, 8.99, 29.62], [4.2, 2.06, 29.61], [5.05, 4.1, 48.8], [2.06, 4.1, 48.8], [3.54, 1.79, 48.53], [1.9, 1.79, 46.53], [5.19, 1.79, 46.53], [0.32, 4.1, 46.67], [5.15, 4.1, 44.36], [1.94, 4.1, 44.36], [3.55, 1.79, 44.36], [1.93, 1.8, 42.16], [5.16, 1.8, 42.17], [0.32, 4.1, 42.17], [5.15, 4.1, 39.97], [1.94, 4.1, 39.97], [3.55, 1.79, 39.97], [1.93, 1.8, 37.78], [5.16, 1.8, 37.78], [0.32, 4.1, 37.78], [5.16, 3.94, 35.55], [1.92, 4.15, 35.62], [3.52, 1.78, 35.65], [1.91, 1.8, 33.57], [5.47, 1.18, 32.47], [0.27, 4.22, 33.4], [4.17, 4.12, 32.36], [1.4, 3.62, 30.71], [3.3, 1.95, 31.45], [5.05, 8.72, 48.8], [2.06, 8.72, 48.8], [3.54, 6.4, 48.53], [1.9, 6.41, 46.53], [5.19, 6.41, 46.53], [0.32, 8.72, 46.67], [5.15, 8.72, 44.36], [1.94, 8.72, 44.36], [3.55, 6.41, 44.36], [1.93, 6.41, 42.16], [5.16, 6.41, 42.17], [0.32, 8.72, 42.17], [5.15, 8.72, 39.97], [1.94, 8.72, 39.97], [3.55, 6.41, 39.97], [1.93, 6.41, 37.78], [5.16, 6.41, 37.78], [0.32, 8.72, 37.78], [5.24, 8.94, 35.56], [2.05, 8.64, 35.59], [3.59, 6.36, 35.55], [1.98, 6.34, 33.33], [5.35, 6.59, 33.65], [0.55, 8.56, 33.4], [0.08, 6.53, 30.69], [1.97, 8.95, 30.96], [2.6, 5.96, 30.9]], "largest_force_eV_per_A": 0.032}, "notes_on_the_results": {"warnings": ["PdS's bare levels, and so the dipole, are those of its partly filled plane, and may be far from a real surface's. So may the line-up, where the crystals hardly bond.", "The joined cell has rearranged, moving an atom of K in K₂O by 2.6 Å, and another search could end elsewhere."]}, "run_times": ["structure search with the learned potential PET-MAD and D3 (134 atoms): 341 s on 16 vCPUs (AMD EPYC).", "r²SCAN+rVV10 potentials and edges of a bulk crystal in our DFT code, 2 runs (3 to 16 atoms): 8 s each on 16 vCPUs (AMD EPYC, Intel Xeon).", "HSE06 band edges of a bulk crystal in our DFT code, 2 runs (3 to 16 atoms): 5 to 10 s each on 16 vCPUs (AMD EPYC).", "r²SCAN+rVV10 relaxation of a slab in our DFT code, 5 runs (54 to 134 atoms): 86 to 1,546 s each on 16 vCPUs (AMD EPYC, Intel Xeon).", "r²SCAN+rVV10 single point of a slab in our DFT code, 5 runs (54 to 134 atoms): 29 to 346 s each on 16 vCPUs (AMD EPYC, Intel Xeon)."]}